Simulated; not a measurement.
{"material": "Cmcm Ta₃N₅(001) on Cmce P(010)", "family": "junctions of semiconductors and insulators", "design": {"substrate": "P", "film": "Ta3N5", "fit": 1}, "method": "One abrupt interface between two stoichiometric slabs in vacuum, at 0 K, with the film strained to the substrate. Indices are on the axes of each space group's standard setting. Each crystal was relaxed beforehand in r²SCAN+rVV10 in VASP. The learned potential PET-MAD ranked its faces and endings, and with D3 chose the arrangement, and but for magnetic metals and some other magnets set the film's thinning and inner displacements and each slab's far face, which DFT holds as they are. r²SCAN+rVV10 in our DFT code (PAW, 480 eV, dipole correction) relaxed up to 6 Å on each side of the interface, and the same atoms of each slab alone, for up to three pairs of endings. The values are those of the pair with the highest work of separation less the cost of its two cuts, which is the potential's less what the bare slabs gain in DFT. Band edges are those of the unstrained bulk crystals in HSE06, plus any spin–orbit shift from r²SCAN in VASP, lined up by the atoms' potentials in each slab's middle, and followed to the interface along any field there.", "check_against_measurements": {"summary": "The valence offsets were compared with published measurements on 103 pairs, whatever face was measured, and the conduction offsets on 40, many of them derived from measured gaps. They were 0.91 and 0.93 eV off (root mean square). Half of the valence offsets were within 0.38 eV, but 19 missed by over 1 eV, and the worst by 3.9 eV. Sorted afterwards, those with a face that is said to be made neutral by a partly filled plane, or with a warning of a field, did no better than predicting no change, and those with a gap of over 6 eV were about 1.2 eV off. The work and the dipole are unchecked. About a fifth of the library was added after this comparison: most of its magnets, ordered alloys and semimetals, every crystal of over 24 atoms, and those with Pr, Nd or a noble gas.", "properties": {"valence offset": {"bar": "missed, with a mean error in a change of 0.92 eV, against a bar of 0.35 and 1.76 for predicting no change", "least_change_taken_as_resolved": "0.95 eV"}, "conduction offset": {"bar": "missed, with a mean error in a change of 0.70 eV, against a bar of 0.35 and 1.42 for predicting no change", "least_change_taken_as_resolved": "0.95 eV"}}}, "known_limit": "Our DFT code often warns that a k-mesh, which is shifted off Γ, lacks the crystal's symmetry. For 107 bulk crystals with that warning, the HSE06 gaps were within 0.1 eV of VASP's. Its effect on the slabs is untested.", "warnings": ["Nothing tests how far the two crystals would react in time, or whether this interface could be grown. Other faces, endings or oxygen contents can give very different values."], "caution": "Some of these results are doubtful; see the notes after them.", "substrate": {"formula": "P", "space_group": "Cmce", "lattice_lengths_A": [3.287, 10.659, 4.484], "face": "(010)", "cells_in_the_ending": 1, "outer_planes_before_relaxing": "P₂, P₂ at 2.1 Å", "hse06_gap_eV": 0.39, "r2scan_rvv10_gap_without_spin_orbit_coupling_eV": 0.01, "spin_orbit_coupling_included": false, "bare_ionisation_energy_eV": 4.66, "bare_electron_affinity_eV": 4.26}, "film": {"formula": "Ta3N5", "space_group": "Cmcm", "lattice_lengths_A": [3.874, 10.24, 10.272], "face": "(001)", "cells_in_the_ending": 1, "outer_planes_before_relaxing": "TaN, N at 0.6 Å, TaN at 2.0 Å", "on_the_relaxed_bare_face": "each element's outermost atom lies at a depth of 0.0 Å for N and 0.4 Å for Ta", "note": "The lattice lengths are the unstrained crystal's, and the bare levels the strained film's.", "hse06_gap_eV": 2.24, "r2scan_rvv10_gap_without_spin_orbit_coupling_eV": 1.58, "spin_orbit_coupling_included": true, "bare_ionisation_energy_eV": 6.05, "bare_electron_affinity_eV": 3.81}, "fit": "3 cells of Ta₃N₅(001) on 4 of P(010), with [110] along [10-1], in 59.0 Å² and 200 atoms; the film is strained by +3.9% and −4.7% in the plane and +0.6% along its normal", "values": {"valence_offset_eV": -0.85, "conduction_offset_eV": 1.0, "work_of_separation_J_per_m2": 0.61, "shortest_distance_across_A": 2.76, "interface_dipole_eV": 0.54, "alignment": "straddling (type I), with the lower conduction edge in P and the higher valence edge in P"}, "standard_errors": {}, "definitions": {"valence_offset_eV": "The film's valence edge less the substrate's.", "conduction_offset_eV": "The film's conduction edge less the substrate's.", "work_of_separation_J_per_m2": "The energy to part the interface into two relaxed slabs, with the film still strained.", "shortest_distance_across_A": "The shortest distance between an atom of the substrate and one of the film.", "interface_dipole_eV": "How far joining raises the film's levels against the substrate's, from where a common vacuum level puts them."}, "search": ["the learned potential PET-MAD, with D3's dispersion, relaxed 32 placings, and has a work of separation of 0.69 J/m² for this one", "P ends, before relaxing and in one cell of its face, in P₂, P₂ at 2.1 Å", "Ta₃N₅ ends, before relaxing and in one cell of its face, in TaN, N at 0.6 Å, TaN at 2.0 Å"], "other_endings": [], "bonding": "shortest distance across 2.76 Å (Ta–P, the film's atom first); contacts within 1.17 times their covalent radii and 0.7 Å of both atoms' shortest: Ta–P 5.1 per nm² at 2.76–3.02 Å", "structure": {"cell_A": [[3.287, 4.484, 0.0], [-9.861, 4.484, 0.0], [0.0, 0.0, 64.0]], "symbols": "P P P P P P P P P P P P P P P P P P P P P P P P P P P P P P P P P P P P P P P P P P P P P P P P P P P P P P P P P P P P P P P P P P P P P P P P P P P P P P P P Ta N N Ta N N N Ta Ta N N Ta N N N Ta Ta N N Ta N N N Ta Ta N N Ta N N N Ta Ta N N Ta N N N Ta Ta N N Ta N N N Ta Ta N N Ta N N N Ta Ta N N Ta N N N Ta Ta N N Ta N N N Ta Ta N N Ta N N N Ta Ta N N Ta N N N Ta Ta N N Ta N N N Ta Ta N N Ta N N N Ta Ta N N Ta N N N Ta Ta N N Ta N N N Ta", "substrate_atoms": 80, "positions_from_the_learned_potential_A": [[-4.94, 6.38, 6.69], [-6.58, 4.92, 6.69], [-4.94, 7.16, 8.78], [-6.58, 8.62, 8.78], [-6.57, 6.34, 12.0], [-4.93, 4.87, 12.0], [-6.57, 7.11, 14.11], [-8.22, 4.1, 14.11], [-4.93, 6.34, 17.33], [-6.57, 4.87, 17.33], [-4.93, 7.11, 19.44], [-6.57, 8.58, 19.44], [-6.57, 6.34, 22.66], [-4.93, 4.87, 22.66], [-6.57, 7.11, 24.77], [-8.22, 4.1, 24.77], [-4.94, 6.16, 27.96], [-6.59, 4.73, 28.09], [-4.96, 6.85, 30.08], [-6.47, 8.5, 30.13], [-1.65, 6.38, 6.69], [-3.3, 4.92, 6.69], [-4.94, 2.67, 8.78], [-6.58, 4.14, 8.78], [-3.29, 6.34, 12.0], [-1.64, 4.87, 12.0], [-3.29, 7.11, 14.11], [-4.93, 4.1, 14.11], [-1.64, 6.34, 17.33], [-3.29, 4.87, 17.33], [-4.93, 2.63, 19.44], [-6.57, 4.1, 19.44], [-3.29, 6.34, 22.66], [-1.64, 4.87, 22.66], [-3.29, 7.11, 24.77], [-4.93, 4.1, 24.77], [-1.65, 6.14, 27.77], [-3.31, 4.66, 27.9], [-4.87, 2.32, 29.86], [-6.52, 3.73, 30.13], [-8.23, 6.38, 6.69], [-0.01, 0.44, 6.69], [1.64, 2.67, 8.78], [-0.01, 4.14, 8.78], [0.0, 1.85, 12.0], [-8.22, 4.87, 12.0], [-0.0, 2.63, 14.11], [1.64, 4.1, 14.11], [-8.22, 6.34, 17.33], [-0.0, 0.39, 17.33], [1.64, 2.63, 19.44], [-0.0, 4.1, 19.44], [0.0, 1.85, 22.66], [-8.22, 4.87, 22.66], [-0.0, 2.63, 24.77], [1.64, 4.1, 24.77], [-8.2, 6.22, 28.13], [0.03, 0.27, 28.03], [1.65, 2.65, 30.2], [-0.09, 4.05, 30.1], [-1.65, 1.89, 6.69], [-0.01, 4.92, 6.69], [-1.65, 2.67, 8.78], [-3.3, 4.14, 8.78], [-3.29, 1.85, 12.0], [1.64, 4.87, 12.0], [-3.29, 2.63, 14.11], [-1.64, 4.1, 14.11], [-1.64, 1.85, 17.33], [0.0, 4.87, 17.33], [-1.64, 2.63, 19.44], [-3.29, 4.1, 19.44], [-3.29, 1.85, 22.66], [1.64, 4.87, 22.66], [-3.29, 2.63, 24.77], [-1.64, 4.1, 24.77], [-1.62, 1.73, 28.04], [0.04, 4.71, 27.95], [-1.67, 2.49, 30.15], [-3.34, 3.93, 30.02], [-5.78, 3.89, 56.96], [-4.16, 2.78, 57.31], [-1.78, 4.35, 56.53], [-3.1, 3.53, 55.43], [-4.89, 4.53, 55.32], [-1.99, 4.29, 53.87], [-4.24, 2.73, 53.49], [-5.9, 3.83, 53.26], [-2.76, 3.78, 52.08], [-4.43, 4.86, 51.92], [-6.68, 3.34, 51.46], [-5.37, 4.19, 50.1], [-3.65, 3.15, 50.1], [-6.67, 3.33, 48.74], [-4.42, 4.86, 48.28], [-2.75, 3.77, 48.12], [-5.92, 3.82, 46.91], [-4.25, 2.73, 46.75], [-2.0, 4.26, 46.29], [-3.31, 3.41, 44.93], [-5.03, 4.45, 44.93], [-2.0, 4.26, 43.57], [-4.25, 2.73, 43.11], [-5.92, 3.81, 42.95], [-2.76, 3.78, 41.74], [-4.43, 4.86, 41.58], [-6.68, 3.34, 41.12], [-5.37, 4.19, 39.76], [-3.65, 3.15, 39.76], [-6.67, 3.33, 38.4], [-4.42, 4.86, 37.95], [-2.75, 3.77, 37.78], [-5.9, 3.82, 36.6], [-4.23, 2.74, 36.37], [-1.99, 4.27, 35.97], [-3.18, 3.47, 34.43], [-4.94, 4.49, 34.56], [-1.83, 4.34, 33.32], [-4.2, 2.77, 32.65], [-5.87, 3.86, 32.87], [-7.97, 6.88, 56.96], [-6.35, 5.77, 57.31], [-3.97, 7.34, 56.53], [-5.29, 6.52, 55.43], [-7.08, 7.52, 55.32], [-4.18, 7.28, 53.87], [-6.43, 5.72, 53.49], [-8.09, 6.82, 53.26], [-4.95, 6.77, 52.08], [-6.62, 7.85, 51.92], [0.99, 1.84, 51.46], [-7.56, 7.18, 50.1], [-5.84, 6.14, 50.1], [1.0, 1.84, 48.74], [-6.62, 7.85, 48.28], [-4.94, 6.76, 48.12], [-8.11, 6.81, 46.91], [-6.44, 5.72, 46.75], [-4.19, 7.25, 46.29], [-5.5, 6.4, 44.93], [-7.22, 7.43, 44.93], [-4.19, 7.25, 43.57], [-6.44, 5.72, 43.11], [-8.11, 6.8, 42.95], [-4.95, 6.77, 41.74], [-6.62, 7.85, 41.58], [0.99, 1.84, 41.12], [-7.56, 7.18, 39.76], [-5.84, 6.14, 39.76], [1.0, 1.84, 38.4], [-6.62, 7.85, 37.95], [-4.94, 6.76, 37.78], [-8.1, 6.81, 36.59], [-6.43, 5.72, 36.38], [-4.18, 7.27, 35.99], [-5.38, 6.46, 34.47], [-7.15, 7.47, 34.6], [-4.04, 7.34, 33.35], [-6.39, 5.76, 32.72], [-8.07, 6.79, 32.91], [-0.3, 5.39, 56.96], [1.32, 4.27, 57.31], [0.41, 1.36, 56.53], [-0.91, 0.54, 55.43], [-2.7, 1.54, 55.32], [0.2, 1.3, 53.87], [1.24, 4.23, 53.49], [-0.42, 5.33, 53.26], [-0.56, 0.79, 52.08], [-2.23, 1.87, 51.92], [-1.2, 4.83, 51.46], [0.11, 5.68, 50.1], [1.83, 4.64, 50.1], [-1.2, 4.83, 48.74], [-2.23, 1.87, 48.28], [-0.56, 0.78, 48.12], [-0.44, 5.31, 46.91], [1.23, 4.23, 46.75], [0.19, 1.27, 46.29], [2.17, 4.9, 44.93], [-2.84, 1.46, 44.93], [0.19, 1.27, 43.57], [1.23, 4.22, 43.11], [-0.44, 5.31, 42.95], [-0.56, 0.79, 41.74], [-2.23, 1.87, 41.58], [-1.2, 4.83, 41.12], [0.11, 5.68, 39.76], [1.83, 4.64, 39.76], [-1.2, 4.83, 38.4], [-2.23, 1.87, 37.95], [-0.56, 0.78, 37.78], [-0.44, 5.32, 36.59], [1.23, 4.23, 36.38], [0.2, 1.29, 35.99], [-1.02, 0.47, 34.46], [-2.79, 1.48, 34.52], [0.31, 1.3, 33.34], [1.28, 4.21, 32.72], [-0.38, 5.33, 32.81]], "relaxed_positions_A": [[-4.94, 6.38, 6.69], [-6.58, 4.92, 6.69], [-4.94, 7.16, 8.78], [-6.58, 8.62, 8.78], [-6.57, 6.34, 12.0], [-4.93, 4.87, 12.0], [-6.57, 7.11, 14.11], [-8.22, 4.1, 14.11], [-4.93, 6.34, 17.33], [-6.57, 4.87, 17.33], [-4.93, 7.11, 19.44], [-6.57, 8.58, 19.44], [-6.57, 6.34, 22.66], [-4.93, 4.87, 22.66], [-6.57, 7.11, 24.77], [-8.22, 4.1, 24.77], [-4.95, 6.16, 27.99], [-6.62, 4.73, 28.1], [-4.96, 6.85, 30.13], [-6.49, 8.48, 30.18], [-1.65, 6.38, 6.69], [-3.3, 4.92, 6.69], [-4.94, 2.67, 8.78], [-6.58, 4.14, 8.78], [-3.29, 6.34, 12.0], [-1.64, 4.87, 12.0], [-3.29, 7.11, 14.11], [-4.93, 4.1, 14.11], [-1.64, 6.34, 17.33], [-3.29, 4.87, 17.33], [-4.93, 2.63, 19.44], [-6.57, 4.1, 19.44], [-3.29, 6.34, 22.66], [-1.64, 4.87, 22.66], [-3.29, 7.11, 24.77], [-4.93, 4.1, 24.77], [-1.68, 6.12, 27.78], [-3.33, 4.63, 27.94], [-4.92, 2.31, 29.9], [-6.55, 3.75, 30.14], [-8.23, 6.38, 6.69], [-0.01, 0.44, 6.69], [1.64, 2.67, 8.78], [-0.01, 4.14, 8.78], [0.0, 1.85, 12.0], [-8.22, 4.87, 12.0], [0.0, 2.63, 14.11], [1.64, 4.1, 14.11], [-8.22, 6.34, 17.33], [0.0, 0.39, 17.33], [1.64, 2.63, 19.44], [0.0, 4.1, 19.44], [0.0, 1.85, 22.66], [-8.22, 4.87, 22.66], [0.0, 2.63, 24.77], [1.64, 4.1, 24.77], [-8.22, 6.23, 28.14], [0.01, 0.26, 28.07], [1.62, 2.64, 30.23], [-0.11, 4.05, 30.15], [-1.65, 1.89, 6.69], [-0.01, 4.92, 6.69], [-1.65, 2.67, 8.78], [-3.3, 4.14, 8.78], [-3.29, 1.85, 12.0], [1.64, 4.87, 12.0], [-3.29, 2.63, 14.11], [-1.64, 4.1, 14.11], [-1.64, 1.85, 17.33], [0.0, 4.87, 17.33], [-1.64, 2.63, 19.44], [-3.29, 4.1, 19.44], [-3.29, 1.85, 22.66], [1.64, 4.87, 22.66], [-3.29, 2.63, 24.77], [-1.64, 4.1, 24.77], [-1.64, 1.72, 28.06], [0.01, 4.7, 27.99], [-1.68, 2.49, 30.19], [-3.37, 3.91, 30.1], [-5.76, 3.89, 57.0], [-4.14, 2.78, 57.35], [-1.76, 4.35, 56.57], [-3.08, 3.53, 55.47], [-4.87, 4.53, 55.36], [-1.97, 4.29, 53.91], [-4.22, 2.74, 53.53], [-5.88, 3.83, 53.29], [-2.74, 3.78, 52.12], [-4.41, 4.86, 51.96], [-6.66, 3.34, 51.5], [-5.35, 4.19, 50.14], [-3.63, 3.15, 50.14], [-6.66, 3.33, 48.78], [-4.41, 4.86, 48.32], [-2.74, 3.77, 48.15], [-5.9, 3.82, 46.95], [-4.23, 2.73, 46.79], [-1.98, 4.26, 46.33], [-3.29, 3.41, 44.97], [-5.01, 4.45, 44.97], [-1.99, 4.26, 43.61], [-4.23, 2.73, 43.15], [-5.9, 3.81, 42.99], [-2.74, 3.78, 41.78], [-4.41, 4.86, 41.62], [-6.66, 3.34, 41.16], [-5.35, 4.19, 39.8], [-3.63, 3.15, 39.8], [-6.66, 3.33, 38.44], [-4.41, 4.86, 37.98], [-2.74, 3.77, 37.82], [-5.89, 3.82, 36.64], [-4.21, 2.74, 36.4], [-1.98, 4.28, 36.01], [-3.11, 3.5, 34.5], [-4.9, 4.5, 34.58], [-1.82, 4.31, 33.31], [-4.19, 2.75, 32.62], [-5.82, 3.88, 32.91], [-7.95, 6.88, 57.0], [-6.33, 5.77, 57.35], [-3.95, 7.34, 56.57], [-5.27, 6.52, 55.47], [-7.06, 7.52, 55.36], [-4.17, 7.28, 53.91], [-6.41, 5.72, 53.53], [-8.08, 6.82, 53.29], [-4.93, 6.77, 52.12], [-6.6, 7.85, 51.96], [1.01, 1.84, 51.5], [-7.55, 7.18, 50.14], [-5.82, 6.14, 50.14], [1.01, 1.84, 48.78], [-6.6, 7.85, 48.32], [-4.93, 6.76, 48.15], [-8.1, 6.81, 46.95], [-6.42, 5.72, 46.79], [-4.18, 7.25, 46.33], [-5.48, 6.4, 44.97], [-7.2, 7.43, 44.97], [-4.18, 7.25, 43.61], [-6.42, 5.72, 43.15], [-8.1, 6.8, 42.99], [-4.93, 6.77, 41.78], [-6.6, 7.85, 41.62], [1.01, 1.84, 41.16], [-7.55, 7.18, 39.8], [-5.82, 6.14, 39.8], [1.01, 1.84, 38.44], [-6.6, 7.85, 37.98], [-4.93, 6.76, 37.82], [-8.08, 6.82, 36.64], [-6.41, 5.72, 36.41], [-4.16, 7.27, 36.02], [-5.32, 6.49, 34.51], [-7.11, 7.49, 34.63], [-4.02, 7.35, 33.34], [-6.35, 5.78, 32.7], [-8.02, 6.82, 32.96], [-0.28, 5.39, 57.0], [1.34, 4.27, 57.35], [0.43, 1.36, 56.57], [-0.89, 0.54, 55.47], [-2.68, 1.54, 55.36], [0.22, 1.3, 53.91], [1.26, 4.23, 53.53], [-0.41, 5.33, 53.29], [-0.55, 0.79, 52.12], [-2.22, 1.87, 51.96], [-1.18, 4.83, 51.5], [0.12, 5.68, 50.14], [1.85, 4.64, 50.14], [-1.18, 4.83, 48.78], [-2.22, 1.87, 48.32], [-0.54, 0.78, 48.15], [-0.43, 5.31, 46.95], [1.25, 4.23, 46.79], [0.21, 1.27, 46.33], [2.19, 4.9, 44.97], [-2.82, 1.46, 44.97], [0.21, 1.27, 43.61], [1.25, 4.22, 43.15], [-0.43, 5.31, 42.99], [-0.55, 0.79, 41.78], [-2.22, 1.87, 41.62], [-1.18, 4.83, 41.16], [0.12, 5.68, 39.8], [1.85, 4.64, 39.8], [-1.18, 4.83, 38.44], [-2.22, 1.87, 37.98], [-0.54, 0.78, 37.82], [-0.41, 5.32, 36.64], [1.25, 4.24, 36.41], [0.21, 1.3, 36.02], [-0.95, 0.5, 34.52], [-2.76, 1.5, 34.55], [0.35, 1.3, 33.35], [1.31, 4.22, 32.7], [-0.34, 5.34, 32.87]], "largest_force_eV_per_A": 0.054}, "notes_on_the_results": {"warnings": ["r²SCAN all but closes P's gap, so its edges are less sure."]}, "run_times": ["structure search with the learned potential PET-MAD and D3 (200 atoms): 402 s on 16 vCPUs (AMD EPYC).", "r²SCAN+rVV10 potentials and edges of a bulk crystal in our DFT code, 2 runs (4 to 16 atoms): 6 s each on 16 vCPUs (AMD EPYC).", "HSE06 band edges of a bulk crystal in our DFT code, 2 runs (4 to 16 atoms): 7 to 13 s each on 16 vCPUs (AMD EPYC).", "r²SCAN+rVV10 relaxation of a slab in our DFT code, 3 runs (80 to 200 atoms): 113 to 1,682 s each on 16 vCPUs (Intel Xeon).", "r²SCAN+rVV10 single point of a slab in our DFT code, 3 runs (80 to 200 atoms): 22 to 306 s each on 16 vCPUs (AMD EPYC, Intel Xeon)."]}